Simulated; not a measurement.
{"material": "Pnma Nb₂C(201) on P-3m1 HfS₂(0001)", "family": "metals on semiconductors and insulators", "design": {"substrate": "HfS2", "film": "Nb2C", "fit": 1}, "method": "One abrupt interface between two stoichiometric slabs in vacuum, at 0 K, with the film strained to the substrate. Indices are on the axes of each space group's standard setting. Each crystal was relaxed beforehand in r²SCAN+rVV10 in VASP. The learned potential PET-MAD ranked its faces and endings, and with D3 chose the arrangement, and but for magnetic metals and some other magnets set the film's thinning and inner displacements and each slab's far face, which DFT holds as they are. r²SCAN+rVV10 in our DFT code (PAW, 480 eV, dipole correction) relaxed up to 6 Å on each side of the interface, and the same atoms of each slab alone, for up to three pairs of endings. The values are those of the pair with the highest work of separation less the cost of its two cuts, which is the potential's. Band edges are those of the unstrained bulk crystals in HSE06, plus any spin–orbit shift from r²SCAN in VASP, lined up by the atoms' potentials in each slab's middle, and followed to the interface along any field there.", "check_against_measurements": {"summary": "The barriers were compared with published measurements on 249 pairs, whatever face was measured and with a pair's two barriers related by its measured gap, and were 0.45 eV off for electrons and 0.53 for holes (root mean square), with the largest misses on wide gaps. Their differences between two substrates under one metal beat predicting none, though for electrons only narrowly without the gaps of over 5 eV, but those between two metals on one substrate didn't: they were 0.44 eV off against 0.38, though 70% of those measured at 0.2 eV or more had the right sign. The works were compared with those of 62 pairs, mostly from liquid drops on ceramics or glass and then raised by 28% (the median by which the solid metals' calculated surface energies exceed their liquids' measured surface tensions), and were 0.76 J/m² too high on average, most of all on nitrides, SiC and diamond, and their differences were worse than predicting none (1.04 against 0.54 J/m²). The dipole is unchecked. Where two metals' barriers were calculated to differ by 0.65 eV or more, the measured difference was typically a third of that, so a ranking of metals is the calculation's, and may not hold in real contacts. The 25 electron barriers that were calculated at 0.6 eV or less, with 1.5 eV or more for holes, were 0.5 eV too low on average. About a fifth of the library was added after this comparison: most of its magnets, ordered alloys and semimetals, every crystal of over 24 atoms, and those with Pr, Nd or a noble gas. Eleven electron barriers with those metals, seven of them Cr's, were then 0.77 eV off, or 0.43 without Cr on BN, which was 2.2 eV too low. Three more were stopped unfinished.", "properties": {"electron barrier": {"bar": "missed, with an error in a change of substrate of 0.63 eV, against a bar of 0.40 and 1.31 for predicting no change", "least_change_taken_as_resolved": "0.65 eV"}, "hole barrier": {"bar": "missed, with an error in a change of substrate of 0.80 eV, against a bar of 0.40 and 1.71 for predicting no change", "least_change_taken_as_resolved": "0.8 eV"}}, "failed": {"a barrier's change between two metals on one substrate": "an error of 0.44 eV, against a bar of 0.40 and 0.38 for predicting no change", "work of separation": "an error in a change of 1.04 J/m², against a bar of 0.45 and 0.54 for predicting no change"}}, "known_limit": "Against measurements of liquid metals on crystals with a gap, this method's works of separation did worse than predicting no change. They are those of ideal, clean faces, and can be many times the measured ones, above all on diamond, SiC and nitrides. Where a line on other endings gives only their values, their warnings weren't printed. Such an ending may have a field, charge in its bands, next to no gap or rearranged atoms, as about half of those in a test of junctions did.", "warnings": ["Nothing tests whether the two crystals would react, or whether this interface could be grown. Other faces, endings or oxygen contents can give very different values."], "caution": "Some of these results are doubtful; see the notes after them.", "substrate": {"formula": "HfS2", "space_group": "P-3m1", "lattice_lengths_A": [3.63, 3.63, 5.885], "face": "(0001)", "cells_in_the_ending": 1, "outer_planes_before_relaxing": "S, Hf at 1.4 Å, S at 2.9 Å", "hse06_gap_eV": 1.85, "r2scan_rvv10_gap_without_spin_orbit_coupling_eV": 1.33, "spin_orbit_coupling_included": true, "bare_ionisation_energy_eV": 6.81, "bare_electron_affinity_eV": 4.96}, "film": {"formula": "Nb2C", "space_group": "Pnma", "lattice_lengths_A": [10.951, 3.088, 4.964], "face": "(201)", "cells_in_the_ending": 1, "outer_planes_before_relaxing": "Nb, Nb at 1.2 Å, C₂ at 1.5 Å, Nb₂ at 1.9 Å", "note": "The lattice lengths are the unstrained crystal's, and the bare levels the strained film's.", "bare_work_function_eV": 3.91}, "fit": "2 cells of Nb₂C(201) on 8 of HfS₂(0001), with [010] along [1-100], in 91.3 Å² and 192 atoms; the film is strained by +1.8% and −1.8% in the plane and +0.1% along its normal", "values": {"electron_barrier_eV": 0.22, "hole_barrier_eV": 1.62, "work_of_separation_J_per_m2": 1.4, "shortest_distance_across_A": 2.39, "interface_dipole_eV": -1.27}, "standard_errors": {"work_of_separation_J_per_m2": 0.09, "electron_barrier_eV": 0.2, "hole_barrier_eV": 0.2, "interface_dipole_eV": 0.2, "shortest_distance_across_A": 0.03}, "definitions": {"electron_barrier_eV": "The substrate's conduction edge less the Fermi level.", "hole_barrier_eV": "The Fermi level less the substrate's valence edge.", "work_of_separation_J_per_m2": "The energy to part the interface into two relaxed slabs, with the film still strained.", "shortest_distance_across_A": "The shortest distance between an atom of the substrate and one of the film.", "interface_dipole_eV": "How far joining raises the film's levels against the substrate's, from where a common vacuum level puts them.", "standard_errors": "Rough allowances for tied endings, a field in a slab, charge in r²SCAN's bands or a semimetal's gap on the k-mesh. They aren't statistical, and leave out the method's own error."}, "search": ["the learned potential PET-MAD, with D3's dispersion, relaxed 48 placings of 3 pairs of endings, and has a work of separation of 1.57 J/m² for this one", "HfS₂ ends, before relaxing and in one cell of its face, in S, Hf at 1.4 Å, S at 2.9 Å", "Nb₂C ends, before relaxing and in one cell of its face, in Nb, Nb at 1.2 Å, C₂ at 1.5 Å, Nb₂ at 1.9 Å"], "other_endings": ["in the same DFT with Nb₂C ending in Nb₂, NbC₂ at 0.5 Å, Nb at 0.8 Å, Nb₂ at 1.8 Å, which ranks 0.04 J/m² behind: electron barrier 0.21 eV, hole barrier 1.64 eV, dipole −1.22 eV and work of separation 1.57 J/m² (its joined cell's furthest atom, of S, moved 0.84 Å; less sure, for charge in r²SCAN's own bands)", "in the same DFT with Nb₂C ending in Nb₂, C₂ at 0.4 Å, Nb₂ at 0.7 Å, Nb₂ at 1.9 Å, which ranks 0.11 J/m² behind: electron barrier 0.22 eV, hole barrier 1.62 eV, dipole −1.44 eV and work of separation 1.52 J/m² (its joined cell's furthest atom, of S, moved 0.57 Å; less sure, for charge in r²SCAN's own bands)", "another pair of endings ties with the first, in this ranking or in the potential's alone, so its values could have come first"], "bonding": "shortest distance across 2.39 Å (Nb–S, the film's atom first); contacts within 1.17 times their covalent radii and 0.7 Å of both atoms' shortest: Nb–S 13.1 per nm² at 2.39–2.90 Å, Nb–Hf 1.1 per nm² at 3.07 Å", "structure": {"cell_A": [[0.0, 6.287, 0.0], [-14.519, 0.0, 0.0], [0.0, 0.0, 50.4]], "symbols": "S Hf S S Hf S S Hf S S Hf S S Hf S S Hf S S Hf S S Hf S S Hf S S Hf S S Hf S S Hf S S Hf S S Hf S S Hf S S Hf S S Hf S S Hf S S Hf S S Hf S S Hf S S Hf S S Hf S S Hf S S Hf S S Hf S S Hf S S Hf S S Hf S S Hf S S Hf S S Hf S Nb Nb C C Nb Nb Nb Nb C C Nb Nb Nb Nb C C Nb Nb Nb Nb C C Nb Nb Nb Nb C C Nb Nb Nb Nb C C Nb Nb Nb Nb C C Nb Nb Nb Nb C C Nb Nb Nb Nb C C Nb Nb Nb Nb C C Nb Nb Nb Nb C C Nb Nb Nb Nb C C Nb Nb Nb Nb C C Nb Nb Nb Nb C C Nb Nb Nb Nb C C Nb Nb Nb Nb C C Nb Nb", "substrate_atoms": 96, "positions_from_the_learned_potential_A": [[-9.08, 1.04, 6.63], [-10.89, 6.27, 8.07], [-10.89, 2.09, 9.5], [-9.07, 1.05, 12.51], [-10.89, -0.0, 13.95], [-10.89, 2.1, 15.38], [-9.07, 1.05, 18.4], [-10.89, -0.0, 19.83], [-10.89, 2.1, 21.27], [-8.88, 1.12, 24.41], [-10.82, 0.07, 25.51], [-11.14, 2.2, 26.91], [-10.89, 4.18, 6.63], [-12.71, 3.13, 8.07], [-12.71, 5.23, 9.5], [-10.89, 4.19, 12.51], [-12.7, 3.14, 13.95], [-12.7, 5.24, 15.38], [-10.89, 4.19, 18.4], [-12.7, 3.14, 19.83], [-12.7, 5.24, 21.27], [-10.58, 4.28, 24.1], [-12.6, 3.25, 25.04], [-12.76, 5.26, 26.87], [-5.45, 1.04, 6.63], [-7.27, 6.27, 8.07], [-7.26, 2.09, 9.5], [-5.44, 1.05, 12.51], [-7.26, -0.0, 13.95], [-7.26, 2.1, 15.38], [-5.44, 1.05, 18.4], [-7.26, -0.0, 19.83], [-7.26, 2.1, 21.27], [-5.48, 1.2, 24.76], [-7.25, 0.07, 26.11], [-7.47, 2.18, 27.68], [-7.26, 4.18, 6.63], [-9.08, 3.13, 8.07], [-9.08, 5.23, 9.5], [-7.26, 4.19, 12.51], [-9.07, 3.14, 13.95], [-9.07, 5.24, 15.38], [-7.26, 4.19, 18.4], [-9.07, 3.14, 19.83], [-9.07, 5.24, 21.27], [-7.13, 4.28, 24.66], [-9.02, 3.19, 25.85], [-9.24, 5.31, 27.28], [-1.82, 1.04, 6.63], [-3.64, 6.27, 8.07], [-3.63, 2.09, 9.5], [-1.81, 1.05, 12.51], [-3.63, 6.29, 13.95], [-3.63, 2.1, 15.38], [-1.81, 1.05, 18.4], [-3.63, 6.29, 19.83], [-3.63, 2.1, 21.27], [-2.15, 1.08, 24.37], [-3.74, 0.06, 26.1], [-3.52, 2.15, 27.69], [-3.63, 4.18, 6.63], [-5.45, 3.13, 8.07], [-5.45, 5.23, 9.5], [-3.63, 4.19, 12.51], [-5.44, 3.14, 13.95], [-5.44, 5.24, 15.38], [-3.63, 4.19, 18.4], [-5.44, 3.14, 19.83], [-5.44, 5.24, 21.27], [-3.82, 4.27, 24.66], [-5.48, 3.25, 26.28], [-5.5, 5.35, 27.67], [-12.71, 1.04, 6.63], [-0.01, 6.27, 8.07], [-0.0, 2.09, 9.5], [-12.7, 1.05, 12.51], [0.0, 0.0, 13.95], [-0.0, 2.1, 15.38], [-12.7, 1.05, 18.4], [0.0, 0.0, 19.83], [-0.0, 2.1, 21.27], [-12.65, 0.97, 23.96], [-0.11, 6.25, 25.27], [-14.29, 2.13, 26.48], [-0.0, 4.18, 6.63], [-1.82, 3.13, 8.07], [-1.82, 5.23, 9.5], [-0.0, 4.19, 12.51], [-1.81, 3.14, 13.95], [-1.81, 5.24, 15.38], [-0.0, 4.19, 18.4], [-1.81, 3.14, 19.83], [-1.81, 5.24, 21.27], [-0.24, 4.13, 24.06], [-1.97, 3.13, 25.87], [-1.7, 5.32, 27.3], [-6.25, 5.33, 43.77], [-8.59, 0.61, 42.68], [-10.13, 5.33, 42.48], [-6.43, 0.62, 42.35], [-11.46, 0.62, 42.02], [-4.33, 0.62, 42.03], [-6.61, 5.33, 40.88], [-13.85, 5.33, 40.85], [-4.44, 5.33, 40.56], [-0.8, 0.62, 40.66], [-9.46, 5.33, 40.26], [-2.22, 5.33, 40.27], [-11.81, 0.62, 39.14], [-4.61, 0.62, 39.04], [-13.3, 5.34, 38.78], [-9.64, 0.62, 38.75], [-0.25, 0.62, 38.41], [-7.5, 0.61, 38.39], [-9.87, 5.34, 37.27], [-2.61, 5.33, 37.24], [-7.73, 5.32, 36.89], [-4.08, 0.61, 36.89], [-12.74, 5.35, 36.62], [-5.55, 5.32, 36.52], [-0.58, 0.62, 35.47], [-7.92, 0.6, 35.37], [-2.05, 5.34, 35.11], [-12.92, 0.63, 35.1], [-3.51, 0.61, 34.76], [-10.78, 0.6, 34.73], [-13.16, 5.34, 33.62], [-5.86, 5.32, 33.56], [-11.0, 5.33, 33.26], [-7.34, 0.61, 33.21], [-1.58, 5.33, 32.93], [-8.83, 5.32, 32.87], [-3.94, 0.61, 31.69], [-11.17, 0.62, 31.76], [-5.35, 5.32, 31.32], [-1.73, 0.63, 31.41], [-6.83, 0.6, 31.11], [-14.07, 0.64, 31.17], [-1.86, 5.34, 29.92], [-9.21, 5.33, 29.87], [-14.24, 5.31, 29.8], [-10.57, 0.63, 29.6], [-12.09, 5.33, 29.33], [-14.43, 0.55, 28.3], [-6.25, 2.19, 43.77], [-8.59, 3.75, 42.68], [-10.13, 2.19, 42.48], [-6.43, 3.76, 42.35], [-11.46, 3.76, 42.02], [-4.33, 3.76, 42.03], [-6.61, 2.19, 40.88], [-13.85, 2.19, 40.85], [-4.44, 2.19, 40.56], [-0.8, 3.76, 40.66], [-9.46, 2.19, 40.26], [-2.22, 2.19, 40.27], [-11.81, 3.77, 39.14], [-4.61, 3.76, 39.04], [-13.3, 2.2, 38.78], [-9.64, 3.77, 38.75], [-0.25, 3.77, 38.41], [-7.5, 3.75, 38.39], [-9.87, 2.2, 37.27], [-2.61, 2.19, 37.24], [-7.73, 2.18, 36.89], [-4.08, 3.75, 36.89], [-12.74, 2.2, 36.62], [-5.55, 2.18, 36.52], [-0.58, 3.77, 35.47], [-7.92, 3.75, 35.37], [-2.05, 2.19, 35.11], [-12.92, 3.78, 35.1], [-3.51, 3.75, 34.76], [-10.78, 3.75, 34.73], [-13.16, 2.19, 33.62], [-5.87, 2.18, 33.55], [-11.0, 2.18, 33.26], [-7.34, 3.75, 33.21], [-1.58, 2.18, 32.94], [-8.83, 2.18, 32.84], [-3.94, 3.75, 31.69], [-11.17, 3.75, 31.77], [-5.36, 2.18, 31.29], [-1.74, 3.74, 31.41], [-6.83, 3.75, 31.12], [-14.08, 3.73, 31.18], [-1.97, 2.19, 29.89], [-9.11, 2.19, 29.77], [-14.28, 2.21, 29.66], [-10.57, 3.75, 29.6], [-12.03, 2.18, 29.34], [-14.42, 3.79, 28.23]], "relaxed_positions_A": [[-9.08, 1.04, 6.63], [-10.89, 6.27, 8.07], [-10.89, 2.09, 9.5], [-9.07, 1.05, 12.51], [-10.89, 0.0, 13.95], [-10.89, 2.1, 15.38], [-9.07, 1.05, 18.4], [-10.89, 0.0, 19.83], [-10.89, 2.1, 21.27], [-8.91, 1.1, 24.41], [-10.87, 0.06, 25.49], [-11.16, 2.15, 26.94], [-10.89, 4.18, 6.63], [-12.71, 3.13, 8.07], [-12.71, 5.23, 9.5], [-10.89, 4.19, 12.51], [-12.7, 3.14, 13.95], [-12.7, 5.24, 15.38], [-10.89, 4.19, 18.4], [-12.7, 3.14, 19.83], [-12.7, 5.24, 21.27], [-10.64, 4.25, 24.1], [-12.64, 3.25, 25.14], [-12.74, 5.28, 26.92], [-5.45, 1.04, 6.63], [-7.27, 6.27, 8.07], [-7.26, 2.09, 9.5], [-5.44, 1.05, 12.51], [-7.26, 0.0, 13.95], [-7.26, 2.1, 15.38], [-5.44, 1.05, 18.4], [-7.26, 0.0, 19.83], [-7.26, 2.1, 21.27], [-5.51, 1.15, 24.75], [-7.29, 0.04, 26.12], [-7.51, 2.17, 27.65], [-7.26, 4.18, 6.63], [-9.08, 3.13, 8.07], [-9.08, 5.23, 9.5], [-7.26, 4.19, 12.51], [-9.07, 3.14, 13.95], [-9.07, 5.24, 15.38], [-7.26, 4.19, 18.4], [-9.07, 3.14, 19.83], [-9.07, 5.24, 21.27], [-7.17, 4.26, 24.64], [-9.07, 3.18, 25.85], [-9.27, 5.28, 27.28], [-1.82, 1.04, 6.63], [-3.64, 6.27, 8.07], [-3.63, 2.09, 9.5], [-1.81, 1.05, 12.51], [-3.63, 6.29, 13.95], [-3.63, 2.1, 15.38], [-1.81, 1.05, 18.4], [-3.63, 6.29, 19.83], [-3.63, 2.1, 21.27], [-2.17, 1.06, 24.39], [-3.75, 0.01, 26.11], [-3.59, 2.12, 27.67], [-3.63, 4.18, 6.63], [-5.45, 3.13, 8.07], [-5.45, 5.23, 9.5], [-3.63, 4.19, 12.51], [-5.44, 3.14, 13.95], [-5.44, 5.24, 15.38], [-3.63, 4.19, 18.4], [-5.44, 3.14, 19.83], [-5.44, 5.24, 21.27], [-3.84, 4.23, 24.65], [-5.51, 3.22, 26.25], [-5.54, 5.31, 27.67], [-12.71, 1.04, 6.63], [-0.01, 6.27, 8.07], [-0.0, 2.09, 9.5], [-12.7, 1.05, 12.51], [0.0, 0.0, 13.95], [0.0, 2.1, 15.38], [-12.7, 1.05, 18.4], [0.0, 0.0, 19.83], [0.0, 2.1, 21.27], [-12.71, 0.98, 23.98], [-0.16, 6.24, 25.37], [-14.33, 2.12, 26.52], [-0.0, 4.18, 6.63], [-1.82, 3.13, 8.07], [-1.82, 5.23, 9.5], [0.0, 4.19, 12.51], [-1.81, 3.14, 13.95], [-1.81, 5.24, 15.38], [0.0, 4.19, 18.4], [-1.81, 3.14, 19.83], [-1.81, 5.24, 21.27], [-0.26, 4.13, 24.11], [-1.98, 3.12, 25.91], [-1.76, 5.3, 27.39], [-6.23, 5.34, 43.88], [-8.57, 0.61, 42.79], [-10.11, 5.33, 42.6], [-6.41, 0.62, 42.47], [-11.44, 0.62, 42.13], [-4.31, 0.62, 42.14], [-6.59, 5.34, 40.99], [-13.83, 5.34, 40.97], [-4.42, 5.34, 40.68], [-0.78, 0.62, 40.77], [-9.44, 5.34, 40.37], [-2.2, 5.34, 40.39], [-11.79, 0.63, 39.25], [-4.59, 0.62, 39.16], [-13.28, 5.34, 38.89], [-9.62, 0.63, 38.86], [-0.23, 0.63, 38.53], [-7.48, 0.61, 38.5], [-9.85, 5.35, 37.38], [-2.59, 5.34, 37.36], [-7.71, 5.32, 37.01], [-4.06, 0.61, 37.0], [-12.71, 5.35, 36.74], [-5.53, 5.32, 36.64], [-0.56, 0.63, 35.59], [-7.9, 0.61, 35.49], [-2.03, 5.34, 35.23], [-12.9, 0.64, 35.22], [-3.49, 0.61, 34.88], [-10.76, 0.61, 34.85], [-13.11, 5.34, 33.71], [-5.85, 5.33, 33.67], [-10.98, 5.33, 33.35], [-7.33, 0.61, 33.34], [-1.53, 5.33, 33.04], [-8.81, 5.33, 32.98], [-3.91, 0.61, 31.81], [-11.13, 0.62, 31.83], [-5.33, 5.33, 31.39], [-1.69, 0.63, 31.51], [-6.81, 0.61, 31.25], [-14.04, 0.64, 31.25], [-1.82, 5.34, 30.04], [-9.18, 5.34, 29.95], [-14.2, 5.32, 29.84], [-10.53, 0.63, 29.67], [-12.06, 5.34, 29.41], [-14.44, 0.6, 28.35], [-6.23, 2.2, 43.88], [-8.57, 3.76, 42.79], [-10.11, 2.19, 42.6], [-6.41, 3.77, 42.47], [-11.44, 3.76, 42.13], [-4.31, 3.77, 42.14], [-6.59, 2.19, 40.99], [-13.83, 2.2, 40.97], [-4.42, 2.19, 40.68], [-0.78, 3.77, 40.77], [-9.44, 2.19, 40.37], [-2.2, 2.19, 40.39], [-11.79, 3.77, 39.25], [-4.59, 3.76, 39.16], [-13.28, 2.2, 38.89], [-9.62, 3.77, 38.86], [-0.23, 3.77, 38.53], [-7.48, 3.76, 38.5], [-9.85, 2.21, 37.38], [-2.59, 2.19, 37.36], [-7.71, 2.18, 37.01], [-4.06, 3.76, 37.0], [-12.71, 2.21, 36.74], [-5.53, 2.18, 36.64], [-0.56, 3.77, 35.59], [-7.9, 3.75, 35.49], [-2.03, 2.2, 35.23], [-12.9, 3.78, 35.22], [-3.49, 3.75, 34.88], [-10.76, 3.75, 34.85], [-13.11, 2.2, 33.72], [-5.85, 2.18, 33.67], [-10.98, 2.19, 33.35], [-7.33, 3.75, 33.34], [-1.53, 2.19, 33.04], [-8.81, 2.19, 32.94], [-3.91, 3.76, 31.81], [-11.13, 3.76, 31.84], [-5.33, 2.19, 31.4], [-1.7, 3.75, 31.51], [-6.81, 3.76, 31.25], [-14.06, 3.75, 31.24], [-1.89, 2.19, 30.02], [-9.09, 2.2, 29.87], [-14.22, 2.21, 29.76], [-10.55, 3.75, 29.68], [-12.02, 2.19, 29.42], [-14.4, 3.76, 28.26]], "largest_force_eV_per_A": 0.037}, "notes_on_the_results": {"warnings": ["The Fermi level has reached r²SCAN's own conduction band, whose carriers hold it back, so the barriers are less sure. The edges are read just behind the relaxed atoms."]}, "run_times": ["structure search with the learned potential PET-MAD and D3 (192 atoms): 339 s on 16 vCPUs (AMD EPYC).", "r²SCAN+rVV10 potentials and edges of a bulk crystal in our DFT code (3 atoms): 5 s on 16 vCPUs (AMD EPYC).", "HSE06 band edges of a bulk crystal in our DFT code (3 atoms): 8 s on 16 vCPUs (AMD EPYC).", "r²SCAN+rVV10 relaxation of a slab in our DFT code, 7 runs (96 to 192 atoms): 46 to 1,755 s each on 16 vCPUs (AMD EPYC, Intel Xeon).", "r²SCAN+rVV10 single point of a slab in our DFT code, 3 runs (192 atoms): 392 to 403 s each on 60 vCPUs (AMD EPYC).", "r²SCAN+rVV10 single point of a slab in our DFT code, 4 runs (96 atoms): 64 to 101 s each on 16 vCPUs (AMD EPYC, Intel Xeon)."]}